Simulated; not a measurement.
{"series": "Wet etching by water, helped by H₃PO₄, with 3 further water molecules: Si–Si bonds of a centre with OH in cages cut from silicon", "what_changes": "the site", "about": "These values are gathered from the members' own records, and the series may have further members that aren't given here. A pair of members is compared in the methods that have both. The methods disagree on it if two put it in opposite orders, each by more than any stated margin, and it's otherwise too close to tell if one is within that margin. Signs are counted likewise. A percentage is null where the mean size is within the margin. Agreement between methods doesn't show that they're right.", "quantities": [{"quantity": "the free-energy barrier at 25 °C, in kJ/mol, as the largest rise from the separate reactants, their complex or an intermediate", "methods_and_checks": ["Each cluster is a free molecule, whose name gives the bond that breaks after a dash, or as atoms 1 and 2 of its SMILES, and one step's rate isn't a film's etch rate. The functionals' values are def2-TZVPD single points by PySCF 2.15.1, in SMD water unless another continuum is named, on B3LYP-D4's structures, which a learned potential proposed, and with B3LYP-D4's vibrations. Any CCSD(T) is Psi4 1.11's DLPNO, with MP2's correction to the basis limit and ωB97M-V's solvation. The separate reactants are the cluster alone, and the etchant with its waters, each at 1 mol/L but for water, which is pure. Every method's barrier is along the path whose top is the lowest found by ωB97M-V, though it may start from a minimum beside that path, and every method's highest free energy is on that same path, which needn't be the lowest by the other methods. These calculations missed their check against measurements. ωB97M-V's barriers are 13 kJ/mol (17%) off on average for molecules in water, and order 49 of 53 clearly different pairs rightly, but its differences are about as far off as the measured ones are large. Against films' etch rates it's 27 kJ/mol (30%) off for Si, Ge and their compounds, and 44 (54%) too low for metals' oxides. It orders only 24 of 35 clear pairs of films rightly, and wrongly makes nitride faster than silica in dilute HF, and Ge slower than Si in H₂O₂.", "Water's own path also runs in such a bath, so a barrier above water's doesn't mean that this etchant slows the step."], "members": [{"member": "Si(OH)–Si at a corner of a ten-atom cage cut from silicon and capped with H, as on a (111) face", "note": "Associative. Its record lists a doubt.", "ωB97M-V": 102.6, "PBE0-D3(BJ)": 98.6, "r²SCAN-D4": 94.2, "LC-ωPBE-D3(BJ)": 119.2, "ωB97M-V in C-PCM": 102.4}, {"member": "Si(OH)₂–Si on an edge of a ten-atom cage cut from silicon and capped with H, as on a (100) face", "note": "Associative.", "ωB97M-V": 86.2, "PBE0-D3(BJ)": 79.8, "r²SCAN-D4": 76.3, "LC-ωPBE-D3(BJ)": 99.0, "ωB97M-V in C-PCM": 92.5}], "agreement": {"margin": 4.0, "all methods": {"on_each_member's_sign": {"agree": 2, "disagree": 0}, "on_each_pair's_order": {"agree": 1, "disagree": 0}}, "PBE0-D3(BJ) against ωB97M-V": {"on_each_member's_sign": {"agree": 2, "disagree": 0}, "on_each_pair's_order": {"agree": 1, "disagree": 0}, "mean_difference": -5.2, "mean_absolute_difference_as_percent_of_the_mean_size": 5.5, "mean_absolute_difference_in_changes_between_members_as_percent_of_their_mean_size": 14.6}, "r²SCAN-D4 against ωB97M-V": {"on_each_member's_sign": {"agree": 2, "disagree": 0}, "on_each_pair's_order": {"agree": 1, "disagree": 0}, "mean_difference": -9.15, "mean_absolute_difference_as_percent_of_the_mean_size": 9.7, "mean_absolute_difference_in_changes_between_members_as_percent_of_their_mean_size": 9.1}, "LC-ωPBE-D3(BJ) against ωB97M-V": {"on_each_member's_sign": {"agree": 2, "disagree": 0}, "on_each_pair's_order": {"agree": 1, "disagree": 0}, "mean_difference": 14.7, "mean_absolute_difference_as_percent_of_the_mean_size": 15.6, "mean_absolute_difference_in_changes_between_members_as_percent_of_their_mean_size": 23.2}, "ωB97M-V in C-PCM against ωB97M-V": {"on_each_member's_sign": {"agree": 2, "disagree": 0}, "on_each_pair's_order": {"agree": 1, "disagree": 0}, "mean_difference": 3.05, "mean_absolute_difference_as_percent_of_the_mean_size": 3.4, "mean_absolute_difference_in_changes_between_members_as_percent_of_their_mean_size": 39.6}}}, {"quantity": "the path's highest free energy above the separate reactants at 25 °C, in kJ/mol", "methods_and_checks": ["Each cluster is a free molecule, whose name gives the bond that breaks after a dash, or as atoms 1 and 2 of its SMILES, and one step's rate isn't a film's etch rate. The functionals' values are def2-TZVPD single points by PySCF 2.15.1, in SMD water unless another continuum is named, on B3LYP-D4's structures, which a learned potential proposed, and with B3LYP-D4's vibrations. Any CCSD(T) is Psi4 1.11's DLPNO, with MP2's correction to the basis limit and ωB97M-V's solvation. The separate reactants are the cluster alone, and the etchant with its waters, each at 1 mol/L but for water, which is pure. Every method's barrier is along the path whose top is the lowest found by ωB97M-V, though it may start from a minimum beside that path, and every method's highest free energy is on that same path, which needn't be the lowest by the other methods. These calculations missed their check against measurements. ωB97M-V's barriers are 13 kJ/mol (17%) off on average for molecules in water, and order 49 of 53 clearly different pairs rightly, but its differences are about as far off as the measured ones are large. Against films' etch rates it's 27 kJ/mol (30%) off for Si, Ge and their compounds, and 44 (54%) too low for metals' oxides. It orders only 24 of 35 clear pairs of films rightly, and wrongly makes nitride faster than silica in dilute HF, and Ge slower than Si in H₂O₂.", "Water's own path also runs in such a bath, so a barrier above water's doesn't mean that this etchant slows the step."], "members": [{"member": "Si(OH)–Si at a corner of a ten-atom cage cut from silicon and capped with H, as on a (111) face", "ωB97M-V": 102.6, "PBE0-D3(BJ)": 98.6, "r²SCAN-D4": 94.2, "LC-ωPBE-D3(BJ)": 119.2, "ωB97M-V in C-PCM": 102.4}, {"member": "Si(OH)₂–Si on an edge of a ten-atom cage cut from silicon and capped with H, as on a (100) face", "ωB97M-V": 86.2, "PBE0-D3(BJ)": 79.8, "r²SCAN-D4": 76.3, "LC-ωPBE-D3(BJ)": 99.0, "ωB97M-V in C-PCM": 92.5}], "agreement": {"margin": 4.0, "all methods": {"on_each_member's_sign": {"agree": 2, "disagree": 0}, "on_each_pair's_order": {"agree": 1, "disagree": 0}}, "PBE0-D3(BJ) against ωB97M-V": {"on_each_member's_sign": {"agree": 2, "disagree": 0}, "on_each_pair's_order": {"agree": 1, "disagree": 0}, "mean_difference": -5.2, "mean_absolute_difference_as_percent_of_the_mean_size": 5.5, "mean_absolute_difference_in_changes_between_members_as_percent_of_their_mean_size": 14.6}, "r²SCAN-D4 against ωB97M-V": {"on_each_member's_sign": {"agree": 2, "disagree": 0}, "on_each_pair's_order": {"agree": 1, "disagree": 0}, "mean_difference": -9.15, "mean_absolute_difference_as_percent_of_the_mean_size": 9.7, "mean_absolute_difference_in_changes_between_members_as_percent_of_their_mean_size": 9.1}, "LC-ωPBE-D3(BJ) against ωB97M-V": {"on_each_member's_sign": {"agree": 2, "disagree": 0}, "on_each_pair's_order": {"agree": 1, "disagree": 0}, "mean_difference": 14.7, "mean_absolute_difference_as_percent_of_the_mean_size": 15.6, "mean_absolute_difference_in_changes_between_members_as_percent_of_their_mean_size": 23.2}, "ωB97M-V in C-PCM against ωB97M-V": {"on_each_member's_sign": {"agree": 2, "disagree": 0}, "on_each_pair's_order": {"agree": 1, "disagree": 0}, "mean_difference": 3.05, "mean_absolute_difference_as_percent_of_the_mean_size": 3.4, "mean_absolute_difference_in_changes_between_members_as_percent_of_their_mean_size": 39.6}}}]}